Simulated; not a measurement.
{"formula": "Ba4Nb2TeO12", "space_group": "R3m", "property": "effective masses", "method": {"name": "r²SCAN without spin–orbit coupling or phonons, as the bare bands' conductivity masses, averaged over each edge's carriers at 300 K", "program": "The DFT code and BoltzTraP2 26.3.1", "known_error": "We have no test on bands as narrow as its holes', whose masses depend strongly on the functional, and whose real carriers often hop as small polarons, while in our tests the electrons' masses of 12 semiconductors were 8% off HSE06's."}, "notes": ["A carrier's mass is the harmonic mean over directions.", "The distance to the next band is the least at one k-point, among the states within 0.1 eV of the edge.", "Values are capped at 50 mₑ. A heavier mass is only rough, and the interpolation's noise can make it far too light.", "Coordinates of k are in the reciprocal axes of the conventional cell.", "The remaining notes are on the crystal's structure and ground state.", "In a wide-gap oxide of Ti, V, Nb, Ta, Mo or W, the gap in r²SCAN is typically 0 to 15% below the measured edge of absorption, by our tests."], "structure": {"cell": {"a": 5.793, "c": 28.393}, "sites": [["Ba", "3a", 0, 0, 0], ["Ba", "3a", 0, 0, 0.1478], ["Ba", "3a", 0, 0, 0.4228], ["Ba", "3a", 0, 0, 0.576], ["Nb", "3a", 0, 0, 0.2854], ["Nb", "3a", 0, 0, 0.8642], ["Te", "3a", 0, 0, 0.7063], ["O", "9b", 0.161, 0.839, 0.7402], ["O", "9b", 0.1695, 0.8305, 0.5023], ["O", "9b", 0.1711, 0.8289, 0.9172], ["O", "9b", 0.1721, 0.8279, 0.3299]], "relaxed_in": "r²SCAN", "starting_structure": "a guess, made by putting other elements into another crystal's structure, and relaxing or resizing it with learned potentials"}, "values": {"electron_mass_mₑ": 1.7, "electron_masses_by_direction_mₑ": {"in the ab plane": 1.1, "along c": 20}, "electron_density_of_states_mass_mₑ": 2.1, "effective_density_of_conduction_states_at_300_K_per_cm3": 7.9e+19, "conduction_bottom_at": "zone-boundary point k = (0, 0, 1.5)", "distance_to_the_next_conduction_band_eV": 0.13, "hole_mass_mₑ": 5.1, "hole_masses_by_direction_mₑ": {"in the ab plane": 3.5, "along c": "over 50"}, "hole_density_of_states_mass_mₑ": 12, "effective_density_of_valence_states_at_300_K_per_cm3": 1.1e+21, "valence_top_at": "Γ", "distance_to_the_next_valence_band_eV": 0.0}, "ground_state": {"method": "r²SCAN", "program": "dft", "energy_above_hull_meV_per_atom": 1, "magnetic_order": "none"}, "notes_on_the_results": {"notes": ["Holes, whose edge lies at Γ: 3.47 mₑ in the ab plane and 82 along c, with a harmonic mean of 5.09. Their density-of-states mass, with all bands and valleys, is 12.1 mₑ. At the edge's own wavevector, the next band lies 0.01 eV lower. Among the states within 0.1 eV of the edge, that vertical distance falls to zero."]}, "run_times": {"this_property": ["r²SCAN single point with band energies (19 atoms, 32 k-points, bands at 28 k-points): 25 s on 4 vCPUs (AMD EPYC).", "r²SCAN single point with band energies, 4 runs (19 atoms, 32 k-points): from 23 s (bands at 163 k-points) to 45 s (bands at 320 k-points) on 16 vCPUs (AMD EPYC), summing to 2.3 min.", "BoltzTraP2, band interpolation and Boltzmann transport (19 atoms, 7 bands, 418 irreducible k-points): 5 s on 4 vCPUs (Intel Xeon).", "Together these used 39 vCPU-minutes."]}}